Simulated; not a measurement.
{"formula": "Cs3Au2Br7", "space_group": "I4/mmm", "property": "plasma frequency and Fermi velocity", "method": {"name": "r²SCAN+rVV10", "program": "The DFT code and BoltzTraP2 26.3.1", "known_error": "In our tests on 28 metals, its plasma frequencies missed the measured ones by 13% in the median and were mostly too high, most of all in the magnets Fe and FeSn, at 1.7 and 2.6 times the measured."}, "notes": ["BoltzTraP2 interpolated the bands from 157 irreducible k-points. The sums over the Fermi surface are at 300 K, without spin–orbit coupling. The plasma frequency is Drude's, unscreened. All electrons are taken to have one mean free path λ, which isn't calculated. Correlations that make electrons heavier are left out."], "caution": "Some of these results are doubtful; see the notes after them.", "structure": {"cell": {"a": 5.402, "c": 27.849}, "sites": [["Cs", "2a", 0, 0, 0], ["Cs", "4e", 0, 0, 0.1799], ["Au", "4e", 0, 0, 0.4049], ["Br", "2b", 0, 0, 0.5], ["Br", "4e", 0, 0, 0.3086], ["Br", "8g", 0, 0.5, 0.0918]], "relaxed_in": "r²SCAN+rVV10", "starting_structure": "a guess, made by putting other elements into a known structure and scaling its cell"}, "values": {"plasma_frequency_eV": 2.74, "rms_fermi_velocity_1e5_m_per_s": 8.62, "resistivity_times_mean_free_path_1e-16_ohm_m2": 56.7, "lowest_plasma_frequency_eV": 0.19, "highest_plasma_frequency_eV": 3.35, "resistivity_times_mean_free_path_along_best_axis_1e-16_ohm_m2": 37.9, "resistivity_times_mean_free_path_along_worst_axis_1e-16_ohm_m2": null}, "ground_state": {"method": "r²SCAN+rVV10", "program": "dft", "energy_above_hull_meV_per_atom": 36, "magnetic_order": "none"}, "notes_on_the_results": {"notes": ["The plasma frequency is 3.35 eV in the ab plane and 0.19 along c, with a root mean square of 2.74. On their own k-mesh, these sums have 0.13 states per eV and atom at the Fermi level.", "The resistivity times λ is 37.9 × 10⁻¹⁶ Ω m² in the ab plane and 11000 along c, with a harmonic mean of 56.7. A product of over 999 isn't given as a value, since it is only rough, and the k-mesh's noise can make it far too low.", "A plasma frequency under 0.2 eV may be mostly the k-mesh's noise.", "The remaining notes are on the crystal's structure and ground state.", "In our runs, under 1% of the halogen-rich crystals that began from a measured structure were metals without moments. So the real crystal may distort, split its valences or take moments, and have a gap, though HSE06 seldom opened one in such a metal's own structure."]}, "run_times": {"this_property": ["r²SCAN+rVV10 single point with band energies, 5 runs (12 atoms, 100 k-points): from 7 s (bands at 157 k-points) to 17 s (bands at 65 k-points) on 16 vCPUs, summing to 65 s.", "BoltzTraP2, band interpolation and Boltzmann transport, 3 runs (12 atoms, 3 bands): from 3 s (30 irreducible k-points) to 3 s (157 irreducible k-points) on 4 vCPUs (Intel Xeon), summing to 9 s.", "Together these used 18 vCPU-minutes."]}}